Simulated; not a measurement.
{"material": "I4/mmm Ca₂ZnN₂(001) on P4₂/nmc ZrO₂(001)", "family": "junctions of semiconductors and insulators", "design": {"substrate": "ZrO2 P4_2/nmc", "film": "Ca2ZnN2", "fit": 1}, "method": "One abrupt interface between two stoichiometric slabs in vacuum, at 0 K, with the film strained to the substrate. Indices are on the axes of each space group's standard setting. Each crystal was relaxed beforehand in r²SCAN+rVV10 in VASP. The learned potential PET-MAD ranked its faces and endings, and with D3 chose the arrangement, and but for magnetic metals and some other magnets set the film's thinning and inner displacements and each slab's far face, which DFT holds as they are. r²SCAN+rVV10 in our DFT code (PAW, 480 eV, dipole correction) relaxed up to 6 Å on each side of the interface, and the same atoms of each slab alone, for up to three pairs of endings. The values are those of the pair with the highest work of separation less the cost of its two cuts, which is the potential's less what the bare slabs gain in DFT. Band edges are those of the unstrained bulk crystals in HSE06, plus any spin–orbit shift from r²SCAN in VASP, lined up by the atoms' potentials in each slab's middle, and followed to the interface along any field there.", "check_against_measurements": {"summary": "The valence offsets were compared with published measurements on 103 pairs, whatever face was measured, and the conduction offsets on 40, many of them derived from measured gaps. They were 0.91 and 0.93 eV off (root mean square). Half of the valence offsets were within 0.38 eV, but 19 missed by over 1 eV, and the worst by 3.9 eV. Sorted afterwards, those with a face that is said to be made neutral by a partly filled plane, or with a warning of a field, did no better than predicting no change, and those with a gap of over 6 eV were about 1.2 eV off. The work and the dipole are unchecked. About a fifth of the library was added after this comparison: most of its magnets, ordered alloys and semimetals, every crystal of over 24 atoms, and those with Pr, Nd or a noble gas.", "properties": {"valence offset": {"bar": "missed, with a mean error in a change of 0.92 eV, against a bar of 0.35 and 1.76 for predicting no change", "least_change_taken_as_resolved": "0.95 eV"}, "conduction offset": {"bar": "missed, with a mean error in a change of 0.70 eV, against a bar of 0.35 and 1.42 for predicting no change", "least_change_taken_as_resolved": "0.95 eV"}}}, "known_limit": "Our DFT code often warns that a k-mesh, which is shifted off Γ, lacks the crystal's symmetry. For 107 bulk crystals with that warning, the HSE06 gaps were within 0.1 eV of VASP's. Its effect on the slabs is untested.", "warnings": ["Nothing tests how far the two crystals would react in time, or whether this interface could be grown. Other faces, endings or oxygen contents can give very different values."], "substrate": {"formula": "ZrO2", "space_group": "P4_2/nmc", "lattice_lengths_A": [3.596, 3.596, 5.201], "face": "(001)", "cells_in_the_ending": 1, "outer_planes_before_relaxing": "O, Zr at 1.0 Å, O at 2.1 Å, O at 2.6 Å", "on_the_relaxed_bare_face": "each element's outermost atom lies at a depth of 0.0 Å for O and 0.9 Å for Zr", "hse06_gap_eV": 5.69, "r2scan_rvv10_gap_without_spin_orbit_coupling_eV": 4.58, "spin_orbit_coupling_included": true, "bare_ionisation_energy_eV": 8.9, "bare_electron_affinity_eV": 3.21}, "film": {"formula": "Ca2ZnN2", "space_group": "I4/mmm", "lattice_lengths_A": [3.563, 3.563, 12.53], "face": "(001)", "cells_in_the_ending": 1, "outer_planes_before_relaxing": "CaN, Zn at 2.0 Å", "on_the_relaxed_bare_face": "each element's outermost atom lies at a depth of 0.0 Å for Ca, 0.2 Å for N and 2.0 Å for Zn", "note": "The lattice lengths are the unstrained crystal's, and the bare levels the strained film's.", "hse06_gap_eV": 1.6, "r2scan_rvv10_gap_without_spin_orbit_coupling_eV": 0.94, "spin_orbit_coupling_included": true, "bare_ionisation_energy_eV": 2.62, "bare_electron_affinity_eV": 1.02}, "fit": "1 cell of Ca₂ZnN₂(001) on 1 of ZrO₂(001), with [100] along [100], in 12.9 Å² and 41 atoms; the film is strained by +0.9% and +0.9% in the plane and −0.3% along its normal", "values": {"valence_offset_eV": 4.8, "conduction_offset_eV": 0.71, "work_of_separation_J_per_m2": 1.2, "shortest_distance_across_A": 2.28, "interface_dipole_eV": -1.48, "alignment": "staggered (type II), with the lower conduction edge in ZrO₂ and the higher valence edge in Ca₂ZnN₂"}, "standard_errors": {}, "definitions": {"valence_offset_eV": "The film's valence edge less the substrate's.", "conduction_offset_eV": "The film's conduction edge less the substrate's.", "work_of_separation_J_per_m2": "The energy to part the interface into two relaxed slabs, with the film still strained.", "shortest_distance_across_A": "The shortest distance between an atom of the substrate and one of the film.", "interface_dipole_eV": "How far joining raises the film's levels against the substrate's, from where a common vacuum level puts them."}, "search": ["the learned potential PET-MAD, with D3's dispersion, relaxed 32 placings, and has a work of separation of 1.37 J/m² for this one", "ZrO₂ ends, before relaxing and in one cell of its face, in O, Zr at 1.0 Å, O at 2.1 Å, O at 2.6 Å", "Ca₂ZnN₂ ends, before relaxing and in one cell of its face, in CaN, Zn at 2.0 Å"], "other_endings": [], "bonding": "shortest distance across 2.28 Å (Ca–O, the film's atom first); contacts within 1.17 times their covalent radii and 0.7 Å of both atoms' shortest: Ca–O 7.7 per nm² at 2.28 Å", "structure": {"cell_A": [[3.596, 0.0, 0.0], [0.0, 3.596, 0.0], [0.0, 0.0, 56.0]], "symbols": "O Zr O O Zr O O Zr O O Zr O O Zr O O Zr O O Zr O Ca N Zn N Ca Ca N Zn N Ca Ca N Zn N Ca Ca N Zn N Ca", "substrate_atoms": 21, "positions_from_the_learned_potential_A": [[1.78, 0.01, 6.66], [1.78, 1.8, 7.61], [3.58, 1.81, 8.55], [1.78, 0.01, 9.28], [3.58, 0.0, 10.25], [3.59, 1.8, 11.25], [1.8, 0.0, 11.86], [1.8, 1.8, 12.87], [0.0, 1.8, 13.91], [1.8, 0.0, 14.43], [0.0, 0.0, 15.47], [0.0, 1.8, 16.51], [1.8, 0.0, 17.03], [1.8, 1.8, 18.07], [0.0, 1.82, 19.13], [1.79, 0.02, 19.7], [3.6, 0.01, 20.66], [3.39, 1.81, 21.69], [1.57, 0.02, 22.42], [1.67, 1.82, 23.31], [3.45, 1.93, 24.28], [1.85, 0.46, 49.34], [0.05, 2.26, 49.11], [0.05, 2.26, 47.28], [0.05, 2.26, 45.46], [1.85, 0.46, 45.26], [0.05, 2.26, 43.11], [1.85, 0.46, 42.9], [1.85, 0.46, 41.07], [1.85, 0.46, 39.25], [0.05, 2.26, 39.04], [1.85, 0.46, 36.86], [0.05, 2.26, 36.65], [0.05, 2.26, 34.83], [0.05, 2.26, 33.0], [1.85, 0.46, 32.8], [0.05, 2.26, 30.63], [1.86, 0.46, 30.46], [1.76, 0.46, 28.64], [1.63, 0.46, 26.84], [3.47, 2.25, 26.57]], "relaxed_positions_A": [[1.78, 0.01, 6.66], [1.78, 1.8, 7.61], [3.58, 1.81, 8.55], [1.78, 0.01, 9.28], [3.58, 0.0, 10.25], [3.59, 1.8, 11.25], [1.8, 0.0, 11.86], [1.8, 1.8, 12.87], [0.0, 1.8, 13.91], [1.8, 0.0, 14.43], [0.0, 0.0, 15.47], [0.0, 1.8, 16.51], [1.8, 0.0, 17.03], [1.8, 1.8, 18.07], [-0.0, 1.8, 19.08], [1.79, 0.0, 19.68], [3.59, -0.01, 20.69], [3.56, 1.79, 21.67], [1.75, 0.0, 22.39], [1.74, 1.8, 23.33], [3.54, 1.97, 24.23], [1.76, 0.49, 49.19], [-0.04, 2.29, 48.95], [-0.04, 2.29, 47.13], [-0.04, 2.29, 45.31], [1.76, 0.49, 45.11], [-0.04, 2.29, 42.95], [1.76, 0.49, 42.75], [1.76, 0.49, 40.92], [1.76, 0.49, 39.09], [-0.04, 2.29, 38.89], [1.76, 0.49, 36.71], [-0.04, 2.29, 36.5], [-0.04, 2.29, 34.68], [-0.04, 2.29, 32.85], [1.76, 0.49, 32.64], [-0.04, 2.29, 30.47], [1.76, 0.49, 30.27], [1.75, 0.5, 28.44], [1.75, 0.5, 26.62], [3.55, 2.3, 26.48]], "largest_force_eV_per_A": 0.07}, "run_times": ["structure search with the learned potential PET-MAD and D3 (41 atoms): 167 s on 16 vCPUs (AMD EPYC).", "r²SCAN+rVV10 potentials and edges of a bulk crystal in our DFT code, 2 runs (5 to 6 atoms): 4 to 7 s each on 16 vCPUs (AMD EPYC, Intel Xeon).", "HSE06 band edges of a bulk crystal in our DFT code, 2 runs (5 to 6 atoms): 6 s each on 16 vCPUs (AMD EPYC).", "r²SCAN+rVV10 relaxation of a slab in our DFT code, 3 runs (20 to 41 atoms): 31 to 271 s each on 16 vCPUs (AMD EPYC, Intel Xeon).", "r²SCAN+rVV10 single point of a slab in our DFT code, 3 runs (20 to 41 atoms): 7 to 54 s each on 16 vCPUs (AMD EPYC)."]}